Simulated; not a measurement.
{"material": "P6₃/mmc WS₂(0001) on C2/m As₂Te₃(201)", "family": "junctions of semiconductors and insulators", "design": {"substrate": "As2Te3", "film": "WS2", "fit": 1}, "method": "One abrupt interface between two stoichiometric slabs in vacuum, at 0 K, with the film strained to the substrate. Indices are on the axes of each space group's standard setting. Each crystal was relaxed beforehand in r²SCAN+rVV10 in VASP. The learned potential PET-MAD ranked its faces and endings, and with D3 chose the arrangement, and but for magnetic metals and some other magnets set the film's thinning and inner displacements and each slab's far face, which DFT holds as they are. r²SCAN+rVV10 in our DFT code (PAW, 480 eV, dipole correction) relaxed up to 6 Å on each side of the interface, and the same atoms of each slab alone, for up to three pairs of endings. The values are those of the pair with the highest work of separation less the cost of its two cuts, which is the potential's less what the bare slabs gain in DFT. Band edges are those of the unstrained bulk crystals in HSE06, plus any spin–orbit shift from r²SCAN in VASP, lined up by the atoms' potentials in each slab's middle, and followed to the interface along any field there.", "check_against_measurements": {"summary": "The valence offsets were compared with published measurements on 103 pairs, whatever face was measured, and the conduction offsets on 40, many of them derived from measured gaps. They were 0.91 and 0.93 eV off (root mean square). Half of the valence offsets were within 0.38 eV, but 19 missed by over 1 eV, and the worst by 3.9 eV. Sorted afterwards, those with a face that is said to be made neutral by a partly filled plane, or with a warning of a field, did no better than predicting no change, and those with a gap of over 6 eV were about 1.2 eV off. The work and the dipole are unchecked. About a fifth of the library was added after this comparison: most of its magnets, ordered alloys and semimetals, every crystal of over 24 atoms, and those with Pr, Nd or a noble gas.", "properties": {"valence offset": {"bar": "missed, with a mean error in a change of 0.92 eV, against a bar of 0.35 and 1.76 for predicting no change", "least_change_taken_as_resolved": "0.95 eV"}, "conduction offset": {"bar": "missed, with a mean error in a change of 0.70 eV, against a bar of 0.35 and 1.42 for predicting no change", "least_change_taken_as_resolved": "0.95 eV"}}}, "known_limit": "Our DFT code often warns that a k-mesh, which is shifted off Γ, lacks the crystal's symmetry. For 107 bulk crystals with that warning, the HSE06 gaps were within 0.1 eV of VASP's. Its effect on the slabs is untested.", "warnings": ["Spin–orbit coupling may close or invert As₂Te₃'s gap, which these edges don't allow for, so they may be out by a few tenths of an eV.", "Nothing tests how far the two crystals would react in time, or whether this interface could be grown. Other faces, endings or oxygen contents can give very different values."], "substrate": {"formula": "As2Te3", "space_group": "C2/m", "lattice_lengths_A": [14.653, 4.022, 10.022], "face": "(201)", "cells_in_the_ending": 1, "outer_planes_before_relaxing": "Te, Te at 0.6 Å, AsTe at 1.3 Å, As at 1.9 Å", "on_the_relaxed_bare_face": "each element's outermost atom lies at a depth of 0.0 Å for Te and 1.4 Å for As", "hse06_gap_eV": 0.67, "r2scan_rvv10_gap_without_spin_orbit_coupling_eV": 0.57, "spin_orbit_coupling_included": true, "bare_ionisation_energy_eV": 4.99, "bare_electron_affinity_eV": 4.32}, "film": {"formula": "WS2", "space_group": "P6_3/mmc", "lattice_lengths_A": [3.167, 3.167, 12.419], "face": "(0001)", "cells_in_the_ending": 1, "outer_planes_before_relaxing": "S, W at 1.6 Å", "on_the_relaxed_bare_face": "each element's outermost atom lies at a depth of 0.0 Å for S and 1.6 Å for W", "note": "The lattice lengths are the unstrained crystal's, and the bare levels the strained film's.", "hse06_gap_eV": 1.5, "r2scan_rvv10_gap_without_spin_orbit_coupling_eV": 1.11, "spin_orbit_coupling_included": true, "bare_ionisation_energy_eV": 5.42, "bare_electron_affinity_eV": 3.92}, "fit": "12 cells of WS₂(0001) on 2 of As₂Te₃(201), with [5-1-40] along [010], in 103.6 Å² and 224 atoms; the film is strained by +3.7% and −4.2% in the plane and +0.9% along its normal", "values": {"valence_offset_eV": -0.35, "conduction_offset_eV": 0.49, "work_of_separation_J_per_m2": 0.24, "shortest_distance_across_A": 3.4, "interface_dipole_eV": 0.09, "alignment": "straddling (type I), with the lower conduction edge in As₂Te₃ and the higher valence edge in As₂Te₃"}, "standard_errors": {}, "definitions": {"valence_offset_eV": "The film's valence edge less the substrate's.", "conduction_offset_eV": "The film's conduction edge less the substrate's.", "work_of_separation_J_per_m2": "The energy to part the interface into two relaxed slabs, with the film still strained.", "shortest_distance_across_A": "The shortest distance between an atom of the substrate and one of the film.", "interface_dipole_eV": "How far joining raises the film's levels against the substrate's, from where a common vacuum level puts them."}, "search": ["the learned potential PET-MAD, with D3's dispersion, relaxed 32 placings, and has a work of separation of 0.28 J/m² for this one", "As₂Te₃ ends, before relaxing and in one cell of its face, in Te, Te at 0.6 Å, AsTe at 1.3 Å, As at 1.9 Å", "WS₂ ends, before relaxing and in one cell of its face, in S, W at 1.6 Å"], "other_endings": [], "bonding": "shortest distance across 3.40 Å (S–Te, the film's atom first); contacts within 1.17 times their covalent radii and 0.7 Å of both atoms' shortest: none", "structure": {"cell_A": [[-8.043, 0.0, 0.0], [-2.011, -12.884, 0.0], [0.0, 0.0, 60.48]], "symbols": "Te Te As Te As As Te As Te Te Te Te As Te As As Te As Te Te Te Te As Te As As Te As Te Te Te Te As Te As As Te As Te Te Te Te As Te As As Te As Te Te Te Te As Te As As Te As Te Te Te Te As Te As As Te As Te Te Te Te As Te As As Te As Te Te S W S S W S S W S S W S S W S S W S S W S S W S S W S S W S S W S S W S S W S S W S S W S S W S S W S S W S S W S S W S S W S S W S S W S S W S S W S S W S S W S S W S S W S S W S S W S S W S S W S S W S S W S S W S S W S S W S S W S S W S S W S S W S S W S S W S S W S S W S S W S S W S", "substrate_atoms": 80, "positions_from_the_learned_potential_A": [[-6.03, -12.17, 7.22], [-4.02, -8.79, 7.78], [-4.01, -1.55, 8.52], [-6.04, -5.15, 8.48], [-4.02, -11.18, 9.06], [-6.04, -8.05, 9.66], [-6.02, -1.14, 10.27], [-4.02, -4.76, 10.26], [-6.03, -10.43, 10.95], [-4.02, -7.06, 11.55], [-6.03, -3.83, 12.87], [-4.02, -0.46, 13.51], [-6.03, -6.16, 14.11], [-4.02, -9.83, 14.25], [-4.02, -2.9, 14.79], [-4.02, -12.61, 15.36], [-4.02, -5.69, 15.9], [-6.03, -9.36, 16.04], [-6.03, -2.17, 16.64], [-6.03, -11.69, 17.28], [-4.02, -8.46, 18.55], [-6.03, -5.09, 19.19], [-4.02, -10.79, 19.79], [-4.02, -1.57, 19.93], [-6.03, -7.53, 20.47], [-4.02, -4.36, 21.04], [-6.03, -10.32, 21.58], [-6.03, -1.1, 21.72], [-4.02, -6.8, 22.32], [-6.03, -3.43, 22.96], [-4.01, -0.25, 24.34], [-4.02, -9.77, 24.78], [-4.02, -2.5, 25.71], [-6.04, -6.08, 25.51], [-4.03, -12.08, 26.2], [-6.04, -8.95, 26.65], [-6.03, -2.07, 27.49], [-4.0, -5.69, 27.24], [-6.03, -11.28, 28.04], [-4.02, -7.97, 28.46], [-2.0, -12.17, 7.22], [-8.04, -8.79, 7.78], [-8.03, -1.55, 8.52], [-2.02, -5.15, 8.48], [-8.04, -11.18, 9.06], [-2.01, -8.05, 9.66], [-2.0, -1.14, 10.27], [-8.04, -4.76, 10.26], [-2.0, -10.43, 10.95], [-8.04, -7.06, 11.55], [-2.01, -3.83, 12.87], [-8.04, -0.46, 13.51], [-2.01, -6.16, 14.11], [-8.04, -9.83, 14.25], [-8.04, -2.9, 14.79], [-8.04, -12.61, 15.36], [-8.04, -5.69, 15.9], [-2.01, -9.36, 16.04], [-2.01, -2.17, 16.64], [-2.01, -11.69, 17.28], [-8.04, -8.46, 18.55], [-2.01, -5.09, 19.19], [-8.04, -10.79, 19.79], [-8.04, -1.57, 19.93], [-2.01, -7.53, 20.47], [-8.04, -4.36, 21.04], [-2.01, -10.32, 21.58], [-2.01, -1.1, 21.72], [-8.04, -6.8, 22.32], [-2.01, -3.43, 22.96], [-8.04, -0.26, 24.36], [-8.05, -9.77, 24.78], [-8.04, -2.5, 25.72], [-1.99, -6.09, 25.5], [-8.04, -12.08, 26.19], [-2.0, -8.96, 26.66], [-2.02, -2.09, 27.49], [-8.04, -5.7, 27.27], [-1.99, -11.32, 28.03], [-8.05, -8.01, 28.48], [-5.65, -6.99, 53.26], [-7.4, -6.62, 51.69], [-5.65, -6.99, 50.13], [-7.44, -6.6, 47.07], [-5.7, -6.97, 45.5], [-7.44, -6.6, 43.94], [-5.7, -6.98, 40.8], [-7.45, -6.61, 39.23], [-5.7, -6.98, 37.67], [-7.54, -6.57, 34.62], [-5.79, -6.95, 33.06], [-7.54, -6.58, 31.5], [-8.5, -8.06, 53.26], [-2.2, -7.7, 51.69], [-8.5, -8.07, 50.13], [-2.25, -7.68, 47.07], [-8.55, -8.05, 45.5], [-2.25, -7.68, 43.94], [-8.55, -8.05, 40.8], [-2.25, -7.68, 39.23], [-8.55, -8.05, 37.67], [-2.35, -7.64, 34.63], [-8.64, -8.02, 33.07], [-2.33, -7.66, 31.51], [-3.31, -9.14, 53.26], [-5.05, -8.77, 51.69], [-3.3, -9.14, 50.13], [-5.1, -8.75, 47.07], [-3.35, -9.12, 45.5], [-5.1, -8.75, 43.94], [-3.35, -9.12, 40.8], [-5.1, -8.75, 39.23], [-3.35, -9.13, 37.67], [-5.2, -8.72, 34.63], [-3.45, -9.1, 33.07], [-5.2, -8.74, 31.51], [-6.16, -10.21, 53.26], [-7.9, -9.84, 51.69], [-6.15, -10.21, 50.13], [-7.95, -9.82, 47.07], [-6.2, -10.19, 45.5], [-7.95, -9.82, 43.94], [-6.2, -10.2, 40.8], [-7.95, -9.83, 39.23], [-6.2, -10.2, 37.67], [-8.05, -9.8, 34.63], [-6.3, -10.18, 33.07], [-8.04, -9.8, 31.5], [-9.0, -11.29, 53.26], [-2.71, -10.92, 51.69], [-9.0, -11.29, 50.13], [-2.75, -10.9, 47.07], [-9.05, -11.27, 45.5], [-2.75, -10.9, 43.94], [-9.05, -11.27, 40.8], [-2.75, -10.9, 39.23], [-9.05, -11.27, 37.67], [-2.85, -10.88, 34.63], [-9.15, -11.24, 33.06], [-2.86, -10.86, 31.5], [-3.81, -12.36, 53.26], [-5.56, -11.99, 51.69], [-3.81, -12.36, 50.13], [-5.6, -11.97, 47.07], [-3.85, -12.34, 45.5], [-5.6, -11.97, 43.94], [-3.86, -12.34, 40.8], [-5.6, -11.97, 39.23], [-3.86, -12.35, 37.67], [-5.7, -11.96, 34.62], [-3.95, -12.32, 33.05], [-5.7, -11.94, 31.5], [-4.65, -0.55, 53.26], [-6.39, -0.18, 51.69], [-4.64, -0.55, 50.13], [-6.44, -0.16, 47.07], [-4.69, -0.53, 45.5], [-6.44, -0.16, 43.94], [-4.69, -0.53, 40.8], [-6.44, -0.16, 39.23], [-4.69, -0.54, 37.67], [-6.54, -0.14, 34.61], [-4.79, -0.51, 33.04], [-6.53, -0.12, 31.47], [-7.5, -1.62, 53.26], [-1.2, -1.25, 51.69], [-7.49, -1.63, 50.13], [-1.24, -1.24, 47.07], [-7.54, -1.6, 45.5], [-1.24, -1.23, 43.94], [-7.54, -1.61, 40.8], [-1.25, -1.24, 39.23], [-7.54, -1.61, 37.67], [-1.34, -1.22, 34.6], [-7.64, -1.58, 33.03], [-1.34, -1.2, 31.46], [-2.3, -2.7, 53.26], [-4.05, -2.33, 51.69], [-2.3, -2.7, 50.13], [-4.09, -2.31, 47.07], [-2.35, -2.68, 45.5], [-4.09, -2.31, 43.94], [-2.35, -2.68, 40.8], [-4.1, -2.31, 39.23], [-2.35, -2.68, 37.67], [-4.19, -2.28, 34.59], [-2.44, -2.65, 33.03], [-4.19, -2.28, 31.46], [-5.15, -3.77, 53.26], [-6.9, -3.4, 51.69], [-5.15, -3.77, 50.13], [-6.94, -3.38, 47.07], [-5.19, -3.75, 45.5], [-6.94, -3.38, 43.94], [-5.2, -3.76, 40.8], [-6.94, -3.39, 39.23], [-5.2, -3.76, 37.67], [-7.04, -3.35, 34.6], [-5.29, -3.73, 33.03], [-7.04, -3.36, 31.46], [-8.0, -4.84, 53.26], [-1.7, -4.48, 51.69], [-8.0, -4.85, 50.13], [-1.75, -4.46, 47.07], [-8.04, -4.83, 45.5], [-1.75, -4.45, 43.94], [-8.05, -4.83, 40.8], [-1.75, -4.46, 39.23], [-8.04, -4.83, 37.67], [-1.85, -4.42, 34.6], [-8.14, -4.79, 33.04], [-1.84, -4.44, 31.46], [-2.8, -5.92, 53.26], [-4.55, -5.55, 51.69], [-2.8, -5.92, 50.13], [-4.59, -5.53, 47.07], [-2.85, -5.9, 45.5], [-4.6, -5.53, 43.94], [-2.85, -5.9, 40.8], [-4.6, -5.53, 39.23], [-2.85, -5.9, 37.67], [-4.69, -5.49, 34.61], [-2.94, -5.87, 33.05], [-4.69, -5.52, 31.47]], "relaxed_positions_A": [[-6.03, -12.17, 7.22], [-4.02, -8.79, 7.78], [-4.01, -1.55, 8.52], [-6.04, -5.15, 8.48], [-4.02, -11.18, 9.06], [-6.04, -8.05, 9.66], [-6.02, -1.14, 10.27], [-4.02, -4.76, 10.26], [-6.03, -10.43, 10.95], [-4.02, -7.06, 11.55], [-6.03, -3.83, 12.87], [-4.02, -0.46, 13.51], [-6.03, -6.16, 14.11], [-4.02, -9.83, 14.25], [-4.02, -2.9, 14.79], [-4.02, -12.61, 15.36], [-4.02, -5.69, 15.9], [-6.03, -9.36, 16.04], [-6.03, -2.17, 16.64], [-6.03, -11.69, 17.28], [-4.02, -8.46, 18.55], [-6.03, -5.09, 19.19], [-4.02, -10.79, 19.79], [-4.02, -1.57, 19.93], [-6.03, -7.53, 20.47], [-4.02, -4.36, 21.04], [-6.03, -10.32, 21.58], [-6.03, -1.1, 21.72], [-4.02, -6.8, 22.32], [-6.03, -3.43, 22.96], [-4.02, -0.23, 24.3], [-4.04, -9.73, 24.82], [-4.02, -2.49, 25.62], [-6.05, -6.23, 25.42], [-4.02, -12.11, 26.17], [-6.03, -8.97, 26.67], [-6.03, -2.0, 27.4], [-4.02, -5.71, 27.14], [-6.03, -11.34, 28.01], [-4.04, -7.93, 28.47], [-2.0, -12.17, 7.22], [-8.04, -8.79, 7.78], [-8.03, -1.55, 8.52], [-2.02, -5.15, 8.48], [-8.04, -11.18, 9.06], [-2.01, -8.05, 9.66], [-2.0, -1.14, 10.27], [-8.04, -4.76, 10.26], [-2.0, -10.43, 10.95], [-8.04, -7.06, 11.55], [-2.01, -3.83, 12.87], [-8.04, -0.46, 13.51], [-2.01, -6.16, 14.11], [-8.04, -9.83, 14.25], [-8.04, -2.9, 14.79], [-8.04, -12.61, 15.36], [-8.04, -5.69, 15.9], [-2.01, -9.36, 16.04], [-2.01, -2.17, 16.64], [-2.01, -11.69, 17.28], [-8.04, -8.46, 18.55], [-2.01, -5.09, 19.19], [-8.04, -10.79, 19.79], [-8.04, -1.57, 19.93], [-2.01, -7.53, 20.47], [-8.04, -4.36, 21.04], [-2.01, -10.32, 21.58], [-2.01, -1.1, 21.72], [-8.04, -6.8, 22.32], [-2.01, -3.43, 22.96], [-8.04, -0.23, 24.3], [-8.05, -9.73, 24.83], [-8.04, -2.49, 25.63], [-1.99, -6.24, 25.42], [-8.05, -12.11, 26.18], [-2.01, -8.98, 26.69], [-2.01, -2.0, 27.4], [-8.04, -5.75, 27.19], [-2.0, -11.36, 28.01], [-8.06, -8.0, 28.48], [-5.66, -7.02, 53.36], [-7.41, -6.65, 51.8], [-5.66, -7.02, 50.23], [-7.45, -6.63, 47.17], [-5.71, -7.0, 45.6], [-7.45, -6.63, 44.04], [-5.71, -7.0, 40.9], [-7.46, -6.63, 39.34], [-5.71, -7.0, 37.77], [-7.54, -6.56, 34.67], [-5.79, -6.95, 33.1], [-7.53, -6.57, 31.55], [-8.51, -8.09, 53.36], [-2.22, -7.72, 51.8], [-8.51, -8.09, 50.23], [-2.26, -7.7, 47.17], [-8.56, -8.07, 45.6], [-2.26, -7.7, 44.04], [-8.56, -8.08, 40.9], [-2.26, -7.71, 39.34], [-8.56, -8.08, 37.77], [-2.34, -7.64, 34.67], [-8.63, -8.02, 33.11], [-2.33, -7.66, 31.54], [-3.32, -9.16, 53.36], [-5.06, -8.8, 51.8], [-3.31, -9.17, 50.23], [-5.11, -8.78, 47.17], [-3.36, -9.15, 45.6], [-5.11, -8.77, 44.04], [-3.36, -9.15, 40.9], [-5.11, -8.78, 39.34], [-3.36, -9.15, 37.77], [-5.19, -8.72, 34.68], [-3.44, -9.09, 33.11], [-5.2, -8.74, 31.56], [-6.17, -10.24, 53.36], [-7.91, -9.87, 51.8], [-6.16, -10.24, 50.23], [-7.96, -9.85, 47.17], [-6.21, -10.22, 45.6], [-7.96, -9.85, 44.04], [-6.21, -10.22, 40.9], [-7.96, -9.85, 39.34], [-6.21, -10.22, 37.77], [-8.05, -9.8, 34.67], [-6.3, -10.18, 33.12], [-8.04, -9.8, 31.54], [-9.01, -11.31, 53.36], [-2.72, -10.94, 51.8], [-9.01, -11.31, 50.23], [-2.76, -10.92, 47.17], [-9.06, -11.29, 45.6], [-2.76, -10.92, 44.04], [-9.06, -11.3, 40.9], [-2.77, -10.93, 39.34], [-9.06, -11.3, 37.77], [-2.85, -10.87, 34.67], [-9.15, -11.25, 33.1], [-2.85, -10.86, 31.54], [-3.82, -12.39, 53.36], [-5.57, -12.02, 51.8], [-3.82, -12.39, 50.23], [-5.61, -12.0, 47.17], [-3.86, -12.37, 45.6], [-5.61, -12.0, 44.04], [-3.87, -12.37, 40.9], [-5.61, -12.0, 39.34], [-3.87, -12.37, 37.77], [-5.7, -11.96, 34.67], [-3.95, -12.32, 33.1], [-5.7, -11.94, 31.54], [-4.66, -0.58, 53.36], [-6.4, -0.21, 51.8], [-4.66, -0.58, 50.23], [-6.45, -0.19, 47.17], [-4.7, -0.56, 45.6], [-6.45, -0.19, 44.04], [-4.7, -0.56, 40.9], [-6.45, -0.19, 39.34], [-4.7, -0.56, 37.77], [-6.54, -0.14, 34.65], [-4.79, -0.51, 33.09], [-6.53, -0.13, 31.51], [-7.51, -1.65, 53.36], [-1.21, -1.28, 51.8], [-7.5, -1.65, 50.23], [-1.25, -1.26, 47.17], [-7.55, -1.63, 45.6], [-1.25, -1.26, 44.04], [-7.55, -1.63, 40.9], [-1.26, -1.26, 39.34], [-7.55, -1.64, 37.77], [-1.34, -1.22, 34.64], [-7.64, -1.58, 33.07], [-1.34, -1.2, 31.51], [-2.31, -2.72, 53.36], [-4.06, -2.35, 51.8], [-2.31, -2.72, 50.23], [-4.1, -2.33, 47.17], [-2.36, -2.7, 45.6], [-4.1, -2.33, 44.04], [-2.36, -2.71, 40.9], [-4.11, -2.34, 39.34], [-2.36, -2.71, 37.77], [-4.19, -2.28, 34.64], [-2.44, -2.65, 33.07], [-4.19, -2.28, 31.5], [-5.16, -3.8, 53.36], [-6.91, -3.43, 51.8], [-5.16, -3.8, 50.23], [-6.95, -3.41, 47.17], [-5.2, -3.78, 45.6], [-6.95, -3.41, 44.04], [-5.21, -3.78, 40.9], [-6.95, -3.41, 39.34], [-5.21, -3.78, 37.77], [-7.03, -3.35, 34.64], [-5.29, -3.73, 33.08], [-7.04, -3.36, 31.51], [-8.01, -4.87, 53.36], [-1.71, -4.5, 51.8], [-8.01, -4.87, 50.23], [-1.76, -4.48, 47.17], [-8.05, -4.85, 45.6], [-1.76, -4.48, 44.04], [-8.06, -4.86, 40.9], [-1.76, -4.49, 39.34], [-8.06, -4.86, 37.77], [-1.84, -4.42, 34.65], [-8.14, -4.79, 33.09], [-1.84, -4.43, 31.51], [-2.81, -5.94, 53.36], [-4.56, -5.58, 51.8], [-2.81, -5.95, 50.23], [-4.6, -5.56, 47.17], [-2.86, -5.93, 45.6], [-4.61, -5.55, 44.04], [-2.86, -5.93, 40.9], [-4.61, -5.56, 39.34], [-2.86, -5.93, 37.77], [-4.69, -5.49, 34.65], [-2.94, -5.87, 33.09], [-4.69, -5.51, 31.52]], "largest_force_eV_per_A": 0.025}, "run_times": ["structure search with the learned potential PET-MAD and D3 (224 atoms): 397 s on 16 vCPUs (AMD EPYC).", "r²SCAN+rVV10 potentials and edges of a bulk crystal in our DFT code, 2 runs (6 to 10 atoms): 6 to 7 s each on 16 vCPUs (AMD EPYC).", "HSE06 band edges of a bulk crystal in our DFT code, 2 runs (6 to 10 atoms): 10 to 19 s each on 16 vCPUs (AMD EPYC).", "r²SCAN+rVV10 relaxation of a slab in our DFT code, 3 runs (80 to 224 atoms): 82 to 966 s each on 16 vCPUs (AMD EPYC).", "r²SCAN+rVV10 single point of a slab in our DFT code, 3 runs (80 to 224 atoms): 86 to 507 s each on 16 vCPUs (AMD EPYC)."]}